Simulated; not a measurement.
{"property": "local vibrational modes of a defect", "host": "β-Si₃N₄", "formula": "Si3N4", "defect": "P on a site of Si paired with an interstitial H", "symbol": "P_Si–H_i", "charge": "0", "space_group_of_the_host": "P6_3/m", "series": ["Local modes of an interstitial H paired with another defect, in β-Si₃N₄", "Local modes of P_Si–H_i in β-Si₃N₄, by charge", "Local modes of P_Si–H_i(0) across hosts"], "method": "Every value is calculated by DFT, and not measured, in the plane-wave PAW program VASP 6.6.1, and is in the meta-GGA r²SCAN unless it's under another method's name. The cell has 84 sites, on the lattice of r²SCAN in our DFT code, with one mean-value k-point, a cutoff of 500 eV and the PAW files H_GW, N_GW_new, P_GW and Si. Each run began with a rough one in PBEsol. The form and spin that it starts from were the lowest at this charge in HSE06, in a search of many sites, shapes and spins in our DFT code, on an earlier build, in which this charge is stable for some Fermi levels. That leaves out states whose carrier spreads into the host's bands. Such a search misses a lower form in about 4% of cases. r²SCAN relaxed that start, and moved the light atom (H#1) by ±0.02 Å along three axes. The other force constants began as the perfect supercell's in r²SCAN, with guessed springs for new bonds. Those that a local mode needs were then calculated, by further moves along it, until at least 95% of it lay along calculated moves. That analysis is by our own code. To compare methods, the screened hybrid HSE06 and the GGAs PBEsol and RPBE were each set to relax the defect in that cell, and to move it there along the highest of those modes, up to three (only the highest of a degenerate set), allowing for a small change in their shape. All keep that one lattice. Each method's own would change its values. A stretch's anharmonic levels solve Schrödinger's equation on r²SCAN's curve along that mode alone. That leaves out its coupling to bends, rotation and the neighbours' own motion, which matters most for H between two atoms or in a strong hydrogen bond. There is no dispersion term, spin–orbit coupling, temperature or zero-point expansion of the lattice.", "lab_check": "For modes of H, r²SCAN passed a check against 43 measured lines, mostly stretches, in Si, Ge, III–V and II–VI compounds and oxides. Taking the anharmonic fundamental where one is given, it was 3.3% off on average and 12% at worst, and its changes between defects in one host were 15% off, with the right sign in all 61 that were over 3%. Ten of those stretches have only a harmonic value, which was 5% too high on average. With the same anharmonic shifts, HSE06 was about 4% off (mostly too high), PBEsol 6% (mostly too low) and RPBE 3%. Over both H and heavier atoms, 45 isotope shifts were 4.6% off. Most of the measured lines were read in abstracts, reviews and tables, and no mode in a gap of the host's bands was among them.", "known_error": "In 95 defects in oxides, nitrides and other crystals with wide gaps, a cell of about twice this size changed local modes by 0.5% on average and 2.6% at most, but for one that relaxed otherwise. A 2×2×2 k-mesh changed those of about 120 defects by 0.2% on average and 3% at most. Harder PAW files at 950 eV changed 115 defects' modes by 0.5% on average and 7% at most. Moving every atom changed three defects' by at most 0.2%. A mode near a band's edge can count as local in one cell and not in another, and one can be missed if it's weakly localised, above all in a gap, or if it lies mostly on a displaced neighbour. Under 1,000 cm⁻¹ HSE06's values, which come from its forces, are now and then rough. ", "definitions": "A local mode here lies outside the perfect crystal's phonon bands (over 1% above their top, or in a gap and 2.5% clear of them), and has at least 30% of its kinetic energy on the light atoms and their neighbours. The defect's other atoms may have modes of their own, which are given apart, and only where they were calculated and lie over 2% above the bands. The point group is that of the atoms within about 3 Å of the defect, to 0.05 Å. Modes that it makes degenerate are given as one, at their mean, since the cell's shape and its k-points can split them, and can lower the point group too. Wavenumbers are harmonic unless they're called anharmonic, and are for each element's commonest isotope. Whether a mode shows in infrared absorption or Raman scattering isn't calculated. A light atom's force constants and own wavenumbers are with every other atom held, along its three principal axes, and aren't lines of a spectrum. Its quartiles are those of the wavenumbers among which its kinetic energy along that axis is shared once all atoms move. Inside the host's bands these are rough, since they rest mostly on the perfect crystal's force constants, and are no sharp lines. A small v is a vacancy.", "structure_in_r²SCAN": {"shape": "One P lies between the sites, with 3 N at 1.73 to 1.79 Å. One H lies between the sites, with 1 N at 1.00 Å. A 4-fold site of Si is empty, 1.49 Å from the P and 0.91 Å from the H. Those two atoms are 2.39 Å apart.", "point_group": "Cs", "atoms_Å": {"H#1": "0.000 0.000 0.000", "N#2": "-0.938 -0.356 0.005", "P#3": "2.067 1.208 0.007", "N#4": "0.623 2.165 0.005", "Si#5": "-1.015 -2.047 0.007", "Si#6": "-2.201 0.769 0.007"}, "largest_force_left_eV/Å": 0.007}, "electrons_in_r²SCAN": {"net_spin_μB": 0, "least_gap_within_one_spin_at_the_k_point_eV": 4.33, "energies_of_other_net_spins_above_it_unrelaxed_eV": {"2 μB": 3.7}}, "top_of_the_host's_phonon_bands_in_r²SCAN": "1121 cm⁻¹, from the force constants of a perfect cell of 168 sites. Those lack the long-range field of the longest longitudinal optical waves, which may lie higher, or in a gap. Without that field a gap among the optical bands can also close, and a mode in it then isn't listed.", "local_modes": [{"r²SCAN_wavenumber_cm⁻¹": 3644, "degeneracy": 1, "lies": "225% above the host's phonon bands", "motion": "It mainly stretches N#2–H#1.", "shares_of_its_kinetic_energy": {"H#1": 0.94, "N#2": 0.06}, "moves_for_a_longest_of_1": {"H#1": "0.93 0.37 0.00", "N#2": "-0.06 -0.02 0.00"}, "changes_of_bonds_with_those_moves": {"H#1–N#2": 1.07}, "direction_of_H#1's_move": "90° from the c axis", "isotopes_in_r²SCAN": [{"change": "D in place of H at H#1", "wavenumber_cm⁻¹": 2658, "shift_cm⁻¹": -985.9, "ratio_of_H's_to_D's": 1.371}, {"change": "¹⁵N in place of ¹⁴N at N#2", "wavenumber_cm⁻¹": 3636, "shift_cm⁻¹": -7.4}], "anharmonic_in_r²SCAN": {"fundamental_cm⁻¹": 3512, "change_from_the_harmonic_%": -3.6, "first_overtone_cm⁻¹": 6890, "fundamental_with_D_cm⁻¹": 2588, "ratio_of_H's_to_D's": 1.357, "change_in_N#2–H#1_in_Å_and_energy_in_eV": ["-0.252 2.675", "-0.126 0.483", "0.000 0.000", "0.126 0.284", "0.252 0.900", "0.379 1.627"]}, "by_method_cm⁻¹": {"r²SCAN": 3644, "HSE06": 3669, "PBEsol": 3487, "RPBE": 3576}, "methods'_range_as_%_of_their_mean": 5.1}, {"r²SCAN_wavenumber_cm⁻¹": 1161, "degeneracy": 1, "lies": "4% above the host's phonon bands, but so near them that the longest longitudinal optical waves, which the cell lacks, may reach it", "shares_of_its_kinetic_energy": {"N#2": 0.45, "H#1": 0.39, "Si#6": 0.03, "Si#5": 0.03}, "moves_for_a_longest_of_1": {"H#1": "0.36 -0.93 0.00", "N#2": "-0.12 0.26 0.00", "Si#5": "0.03 -0.04 0.00", "Si#6": "0.02 -0.05 0.00"}, "direction_of_H#1's_move": "90° from the c axis", "isotopes_in_r²SCAN": [{"change": "D in place of H at H#1", "no_value": "It then mixes with other modes, or no longer counts as local."}, {"change": "¹⁵N in place of ¹⁴N at N#2", "wavenumber_cm⁻¹": 1144, "shift_cm⁻¹": -16.4}], "by_method_cm⁻¹": {"r²SCAN": 1161, "HSE06": 1164, "PBEsol": 1119, "RPBE": 1141}, "methods'_range_as_%_of_their_mean": 3.9}, {"r²SCAN_wavenumber_cm⁻¹": 801, "degeneracy": 1, "lies": "in the gap between the host's phonon bands, from 735 to 854 cm⁻¹", "motion": "It's mostly a motion of other atoms, with under a tenth of its kinetic energy on H#1.", "shares_of_its_kinetic_energy": {"N#2": 0.37, "Si#6": 0.21, "Si#5": 0.15, "H#1": 0.03}, "moves_for_a_longest_of_1": {"H#1": "-1.00 0.01 -0.02", "N#2": "-0.93 -0.32 0.00", "N#4": "0.14 -0.04 -0.02", "Si#5": "0.14 0.42 0.01", "Si#6": "0.50 -0.17 0.00"}, "isotopes_in_r²SCAN": [{"change": "D in place of H at H#1", "wavenumber_cm⁻¹": 796, "shift_cm⁻¹": -5.6, "ratio_of_H's_to_D's": 1.007}], "by_method_cm⁻¹": {"r²SCAN": 801, "HSE06": 804, "PBEsol": 790, "RPBE": 794}, "methods'_range_as_%_of_their_mean": 1.8}], "light_atoms_in_r²SCAN": [{"atom": "H#1", "neighbours_Å": {"N#2": 1.004}, "nearest_N_O_or_F_that_it_faces": "N#4, at 2.25 Å from it and 2.97 Å from N#2, with an angle of 127° at the H", "principal_axes": [{"axis": "-0.93 -0.37 0.00", "force_constant_eV/Å²": 46.3, "own_wavenumber_cm⁻¹": 3533, "quartiles_cm⁻¹": [3640, 3640, 3640]}, {"axis": "-0.37 0.93 0.00", "force_constant_eV/Å²": 3.9, "own_wavenumber_cm⁻¹": 1026, "quartiles_cm⁻¹": [950, 1020, 1160]}, {"axis": "0.00 0.00 1.00", "force_constant_eV/Å²": 0.5, "own_wavenumber_cm⁻¹": 367, "quartiles_cm⁻¹": [280, 320, 380]}], "harmonic_zero_point_energy_saved_by_D_meV": 87}], "bonds_by_method_Å": {"H#1–N#2": {"r²SCAN": 1.004, "HSE06": 1.004, "PBEsol": 1.019, "RPBE": 1.009}, "H#1···N#4": {"r²SCAN": 2.252, "HSE06": 2.255, "PBEsol": 2.219, "RPBE": 2.222}}, "host_crystal": {"primitive_cell_Å": ["0.0000 0.0000 -2.9061", "3.8027 -6.5865 0.0000", "-7.6055 0.0000 0.0000"], "supercell_matrices": {"84 sites": [[2, 1, 0], [2, -1, -1], [-2, 0, -1]]}}, "run_times": ["r²SCAN relaxation, force constants and local modes, in VASP, in the small cell (85 atoms): 1,652 s on 16 vCPUs (AMD EPYC).", "HSE06 relaxation and displacements, in VASP, in the small cell (85 atoms): 1,743 s on 16 vCPUs (AMD EPYC).", "PBEsol relaxation and displacements, in VASP, in the small cell (85 atoms): 394 s on 16 vCPUs (Intel Xeon).", "RPBE relaxation and displacements, in VASP, in the small cell (85 atoms): 220 s on 16 vCPUs (AMD EPYC).", "r²SCAN single point at another spin, in VASP, in the small cell (85 atoms): 91 s on 16 vCPUs (AMD EPYC)."]}